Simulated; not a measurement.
{"property": "nucleation of a metal on a surface: a small cluster, flat against heaped", "metal": "Sb", "atoms": 3, "substrate": "graphene", "series": ["Sb clusters on graphene, by the number of atoms", "Clusters of 3 atoms on graphene, by the metal", "Clusters of 3 Sb atoms, by the substrate"], "slab": "It's one free-standing layer. Its cell has 50 atoms.", "method": "Plane-wave PAW DFT, with a dipole correction, a 4×4 k-mesh and 0.05 eV of Gaussian smearing, from which the energies are extrapolated to none. r²SCAN+rVV10 (cutoff 450 eV) chose the structures. PBEsol (420 eV) and rev-vdW-DF2 (420 eV) relaxed those again wherever they give a value, with no wider search. Each of these has its own lattice constant. In the DFT code each final energy had a search for lower electronic states with collinear spins, which doesn't try every magnetic order. There is no spin–orbit, zero-point or thermal term, and no vibrations were calculated. The free atom is in each method's lowest state, which needn't be the real atom's.", "search": "The learned potentials PET-MAD-S v1.6.0 and PET-OMat-S v1.0.0 (with D3) and a third one relaxed 370 random, grown and altered starts, and any that split or came within 4.3 Å of its periodic image was dropped. r²SCAN+rVV10 at 450 eV on a 2×2 k-mesh shifted off Γ began to relax 16 of their low structures, and went on with 8, of which 4 had the full settings. A potential also chose some of the relaxations' steps, but every structure here ends on DFT's own forces (at most 0.06 eV/Å, or 0.08 in the other relaxed methods).", "definitions": "A cluster is heaped if an atom sits on top of others, or stands over 1.2 Å above one and clearly further from the slab, so an upright one counts. Any other is called flat, and can be tilted, puckered or even three-dimensional. Either may be a saddle. One under which a bond of the slab has parted counts apart, as reacted. Reactions, alloying and defects weren't searched for. But for their difference, the energies are of the lower of flat and heaped, and a positive binding is a gain.", "known_errors": "This method missed our own marks against measurements. In r²SCAN+rVV10, dimers' binding on metals had a median error of 47% (0.09 eV; always guessing the measured median gives 34%), too strong in 6 of 14, with the right sign in 10 of 11 changes over 0.1 eV. Lone atoms' binding, nearly all on metals, had a median error of 26% (0.53 eV; always guessing the measured median gives 15%), too strong in 21 of 26, with the right sign in 48 of 62 changes over 0.1 eV. Whether the flat cluster of six is the lower gave the observed wetting in 50 of 59 pairs, and wrongly said 'wets' in 9 and 'does not wet' in 0, while guessing that metals alone are wetted gets 50. No nitride, silica or passivated face was among these. A search of twice the effort from another seed, on 25 random pairs of this sort, ended over 0.1 eV lower for 8 of 129 structures and as much higher for 1 (by at most 1.2 eV, or 11% of that one's binding against free atoms). It found 6 forms that the first hadn't, and missed 3. With a denser mesh (and a metal one layer thicker) or a wider sheet, the binding per atom of 12 clusters of four against free atoms moved by at most 0.09 eV (2%). Heaped less flat moved by at most 0.11 eV (10% of its mean size), but for one case whose new search missed the lowest heap, by 2.0 eV.", "energies_eV": {"heaped less flat, for the whole cluster (positive if flat is lower)": {"r²SCAN+rVV10": 0.13, "PBEsol": 0.05, "rev-vdW-DF2": 0.13}, "binding per atom, against lone adatoms": {"r²SCAN+rVV10": 1.72, "PBEsol": 2.04, "rev-vdW-DF2": 1.87}, "binding of the last atom, against a lone adatom": {"r²SCAN+rVV10": 2.35, "PBEsol": 2.62, "rev-vdW-DF2": 2.32}, "binding per atom, against free atoms": {"r²SCAN+rVV10": 1.89, "PBEsol": 2.09, "rev-vdW-DF2": 2.05}}, "agreement_on_the_sign": {"heaped less flat, for the whole cluster (positive if flat is lower)": "too close to tell, as a value is within 0.05 eV of zero", "binding per atom, against lone adatoms": "all 3 methods agree"}, "structures_in_r²SCAN+rVV10": {"surface_cell_ang": [[12.27, 0.0], [6.14, 10.63]], "flat": {"shape": "planar", "raised_atoms": 0, "distances_between_neighbours_ang": [2.7, 2.7, 2.86], "each_atom's_nearest_in_the_slab_ang": ["C 3.72", "C 3.55", "C 3.71"], "heights_over_the_clean_slab's_highest_atom_but_H_ang": [3.68, 3.5, 3.67], "largest_move_of_a_slab_atom_but_H_ang": 0.05, "bader_charge_e": 0.04, "atoms'_Hirshfeld_moments_muB": [0.6, -0.3, 0.6], "moment_of_the_cell_muB": 1.0, "work_function_eV": 4.31, "binding_within_the_cluster_lifted_off_and_frozen_eV": 5.19, "binding_of_that_frozen_cluster_to_the_slab_eV": 0.49, "distance_to_its_periodic_image_ang": 9.4, "atoms_from_its_middle_ang": ["Sb 1.44 -0.74 0.06", "Sb -0.02 1.52 -0.11", "Sb -1.42 -0.78 0.05"], "nearest_slab_atoms_ang": ["C 0.03 1.12 -3.64", "C -1.20 -1.01 -3.64", "C -1.20 1.83 -3.63", "C 1.26 -1.01 -3.64", "C 1.26 1.83 -3.63", "C -2.43 -0.30 -3.63", "C 2.48 -0.30 -3.63", "C 0.03 -0.30 -3.66", "C -1.20 -2.43 -3.63"]}, "heaped": {"shape": "planar", "raised_atoms": 1, "distances_between_neighbours_ang": [2.7, 2.71, 2.87], "each_atom's_nearest_in_the_slab_ang": ["C 3.70", "C 5.97", "C 3.70"], "heights_over_the_clean_slab's_highest_atom_but_H_ang": [3.57, 5.84, 3.61], "largest_move_of_a_slab_atom_but_H_ang": 0.04, "bader_charge_e": 0.03, "atoms'_Hirshfeld_moments_muB": [-0.3, 0.7, 0.6], "moment_of_the_cell_muB": 1.0, "work_function_eV": 4.34, "binding_within_the_cluster_lifted_off_and_frozen_eV": 5.19, "binding_of_that_frozen_cluster_to_the_slab_eV": 0.36, "distance_to_its_periodic_image_ang": 10.0, "atoms_from_its_middle_ang": ["Sb 1.26 0.39 -0.77", "Sb -0.21 0.60 1.50", "Sb -1.05 -1.00 -0.73"], "nearest_slab_atoms_ang": ["C -0.49 -0.92 -4.38", "C 0.74 -0.21 -4.38", "C 0.74 1.21 -4.37", "C -1.72 -0.21 -4.37", "C 1.97 -0.92 -4.37", "C -0.49 -2.34 -4.37", "C 1.97 1.92 -4.35", "C -2.94 -0.92 -4.36", "C 3.19 -0.21 -4.35", "C 3.19 1.21 -4.35"]}}, "lone_adatom": {"binding_against_the_free_atom_eV": {"r²SCAN+rVV10": 0.17, "PBEsol": 0.04, "rev-vdW-DF2": 0.18}, "in_r²SCAN+rVV10": {"each_atom's_nearest_in_the_slab_ang": ["C 3.89"], "heights_over_the_clean_slab's_highest_atom_but_H_ang": [3.61], "largest_move_of_a_slab_atom_but_H_ang": 0.01, "bader_charge_e": 0.02, "atoms'_Hirshfeld_moments_muB": [2.9], "moment_of_the_cell_muB": 3.0, "work_function_eV": 4.34}}, "free_atom's_unpaired_electrons": {"r²SCAN+rVV10": 3.0, "PBEsol": 3.0, "rev-vdW-DF2": 3.0}, "clean_slab_in_r²SCAN+rVV10": {"work_function_eV": 4.27}, "other_runs": "Those of the lone adatom, the clean slab and the other references are in this pair's record of two atoms, and each smaller cluster's in its own.", "run_times": ["relaxations with a learned potential, and not DFT, 4 runs (53 atoms): 1 to 12 s each on one shared H100.", "search for a cluster's structures on the learned potential PET-MAD-S v1.6.0 (53 atoms): 205 s on 8 vCPUs (Intel Xeon).", "search for a cluster's structures on the learned potential PET-OMat-S v1.0.0 (53 atoms): 249 s on 8 vCPUs (Intel Xeon).", "r²SCAN+rVV10 points of a first look at a cluster, in the DFT code, 5 runs (53 atoms): 62 to 142 s each on 8 vCPUs (AMD EPYC, AMD EPYC 9755, Intel Xeon).", "r²SCAN+rVV10 points of a first look at a cluster (first steps chosen on PET-MAD-S v1.6.0, corrected to them), in the DFT code, 5 runs (53 atoms): 56 to 224 s each on 8 vCPUs (AMD EPYC, AMD EPYC 9755, Intel Xeon).", "r²SCAN+rVV10 points of a first look at a cluster (first steps chosen on PET-OMat-S v1.0.0, corrected to them), in the DFT code, 6 runs (53 atoms): 109 to 258 s each on 8 vCPUs (Intel Xeon).", "r²SCAN+rVV10 points that relax a cluster (first steps chosen on PET-OMat-S v1.0.0, corrected to them), in the DFT code, 4 runs (53 atoms): 86 to 188 s each on 8 vCPUs (AMD EPYC, Intel Xeon).", "r²SCAN+rVV10 points that relax a cluster, in the DFT code, 3 runs (53 atoms): 53 to 71 s each on 8 vCPUs (AMD EPYC).", "r²SCAN+rVV10 points that relax a cluster (first steps chosen on PET-MAD-S v1.6.0, corrected to them), in the DFT code (53 atoms): 238 s on 8 vCPUs (AMD EPYC 9755).", "r²SCAN+rVV10 points that relax a cluster, with the search for lower states (first steps chosen on PET-OMat-S v1.0.0, corrected to them), in the DFT code, 2 runs (53 atoms): 185 to 378 s each on 16 vCPUs (AMD EPYC, AMD EPYC 9755).", "r²SCAN+rVV10 points that relax a cluster, with the search for lower states, in the DFT code, 2 runs (53 atoms): 174 to 426 s each on 16 vCPUs (AMD EPYC 9755, AMD EPYC 9R45).", "PBEsol points that relax a cluster, with the search for lower states (first steps chosen on PET-OMat-S v1.0.0, corrected to them), in the DFT code (53 atoms): 212 s on 16 vCPUs (Intel Xeon Platinum 8488C).", "rev-vdW-DF2 points that relax a cluster, with the search for lower states (first steps chosen on PET-OMat-S v1.0.0, corrected to them), in the DFT code (53 atoms): 96 s on 16 vCPUs (AMD EPYC).", "r²SCAN+rVV10 single points of a cluster lifted off its slab, with the search for lower states, in the DFT code, 2 runs (3 atoms): 293 to 300 s each on 8 vCPUs (Intel Xeon).", "PBEsol points that relax a cluster, with the search for lower states, in the DFT code (53 atoms): 77 s on 16 vCPUs (AMD EPYC).", "rev-vdW-DF2 points that relax a cluster, with the search for lower states, in the DFT code (53 atoms): 174 s on 16 vCPUs (AMD EPYC 9755)."]}